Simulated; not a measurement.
{"formula": "NaCm(SeO4)2", "space_group": "P-1", "property": "magnetic ordering temperature, exchange couplings and magnons", "method": {"name": "r²SCAN fit to collinear orders' energies, with a classical Monte Carlo", "program": "The DFT code and UppASD 6.0.2", "known_error": "Our tests had too few crystals with such spins to give its error."}, "notes": ["These values belong to the calculated collinear order, which may well not be the real one, and another order would have others.", "The couplings are from the energies of collinear orders, with the relaxed crystal held. 18 runs were made, in cells of up to 48 atoms. The k-meshes have 18 to 36 points.", "The Curie–Weiss temperature is much rougher than an ordering temperature, and can have the wrong sign where couplings compete.", "With the same couplings, quantum spins S would have mean-field and Curie–Weiss temperatures (S + 1)/S times as large as these classical ones.", "The remaining notes are on the crystal's structure and ground state.", "Nearly all the compounds of Cm from which the hull is built are copies of like elements' compounds, so a missing competing phase is likelier than usual.", "The gap in r²SCAN is typically 20 to 30% too narrow, by our tests.", "With spin–orbit coupling a gap in r²SCAN is usually too narrow, so it needn't be nearer the real one than the gap without.", "r²SCAN can choose the wrong magnetic order, or give one to a crystal that really has none."], "caution": "Some of these results are doubtful; see the notes after them.", "structure": {"cell": {"a": 6.58, "b": 7.08, "c": 7.319, "alpha": 80.62, "beta": 83.31, "gamma": 89.51}, "sites": [["Na", "2i", 0.0728, 0.1912, 0.221], ["Cm", "2i", 0.3546, 0.6937, 0.3025], ["Se", "2i", 0.134, 0.3133, 0.7164], ["Se", "2i", 0.4282, 0.7844, 0.789], ["O", "2i", 0.0071, 0.8547, 0.3407], ["O", "2i", 0.0342, 0.5156, 0.2641], ["O", "2i", 0.2562, 0.2415, 0.8966], ["O", "2i", 0.2748, 0.794, 0.9815], ["O", "2i", 0.2842, 0.7859, 0.6197], ["O", "2i", 0.3241, 0.3863, 0.5492], ["O", "2i", 0.4099, 0.0335, 0.2596], ["O", "2i", 0.4333, 0.4086, 0.1821]], "relaxed_in": "r²SCAN", "starting_structure": "a guess, made by putting other elements into another crystal's structure, with its cell estimated from like compounds, by learned potentials and a fit to DFT's volumes"}, "values": {"neel_temperature_K": null}, "ground_state": {"method": "r²SCAN", "program": "dft", "energy_above_hull_meV_per_atom": 0, "magnetic_order": "antiferromagnetic", "kind_of_order_is_decided_in_this_method": false}, "notes_on_the_results": {"notes": ["The fit is too poor for any of the figures below to be given as a value. Such a misfit comes from couplings of more than two spins, from orbitals that are filled differently in different orders, or from longer couplings than could be fitted.", "They are fitted to E = −Σ J e·e over pairs of unit vectors, so a positive J favours parallel spins. There are 7 couplings, out to 7.0 Å, which take in those of longer bonds. Of the couplings, 3 are too small to tell from none, and taken as none. The fit misses the energies by 0.02 meV per spin, where those energies span 0.20 meV per spin. The spins are Cm 7.0 μB, by the orders' net moments. Spin–orbit coupling is left out, and the functional describes the f moments of Cm badly, so what follows may be far from the truth.", "The chief couplings in meV, each with the first atom's number of such neighbours and how their spins lie: Cm–Cm −0.05 (1 at 4.26 Å, opposed), −0.03 (1 at 5.67 Å, opposed), −0.06 (1 at 5.72 Å, opposed), −0.05 (1 at 5.83 Å, opposed).", "All of one atom's couplings add up to: Cm +0.19 meV. In such a sum each counts as positive where it favours this order. In the model, parallel spins lie 0.19 meV per spin above this order, with the structure held.", "In the model this order is stable against every small turn, so no spiral, canting or other order lies lower.", "In a classical Monte Carlo (UppASD) it orders at 0.46 K, against 0.75 K in mean field. The Curie–Weiss temperature is −0.75 K for these classical spins.", "Magnons, by UppASD's linear spin-wave theory without anisotropy: their band is 0.06 meV wide, and long waves travel at 0.03 km/s in the fastest direction and 0.02 in the slowest.", "The remaining notes are on the crystal's structure and ground state.", "The magnetic order is undecided, since the lowest states are too close to rank with confidence.", "The gap depends on the order: in r²SCAN and on the same k-points, another state, with a net moment of 7.0 μB per formula unit, has a gap that is 0.15 eV narrower."]}, "run_times": {"this_property": ["r²SCAN single point, 18 runs (spin-polarised): from 43 s (48 atoms, 18 k-points) to 3.2 min (48 atoms, 3×3×3 k-mesh) on 16 vCPUs (Intel Xeon), summing to 23 min.", "UppASD, classical Heisenberg Monte Carlo temperature scan with the model's ground state and spin waves (2 spins and 4 couplings per cell, supercells of some thousands of spins): 13 s on 16 vCPUs (AMD EPYC).", "Together these used 6.3 vCPU-hours."]}}